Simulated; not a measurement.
{"material": "Fm-3m Ca(111) on P6₃/mmc K₃As(10-10)", "family": "metals on semiconductors and insulators", "design": {"substrate": "K3As", "film": "Ca", "fit": 1}, "method": "One abrupt interface between two stoichiometric slabs in vacuum, at 0 K, with the film strained to the substrate. Indices are on the axes of each space group's standard setting. Each crystal was relaxed beforehand in r²SCAN+rVV10 in VASP. The learned potential PET-MAD ranked its faces and endings, and with D3 chose the arrangement, and but for magnetic metals and some other magnets set the film's thinning and inner displacements and each slab's far face, which DFT holds as they are. r²SCAN+rVV10 in our DFT code (PAW, 480 eV, dipole correction) relaxed up to 6 Å on each side of the interface, and the same atoms of each slab alone, for up to three pairs of endings. The values are those of the pair with the highest work of separation less the cost of its two cuts, which is the potential's less what the bare slabs gain in DFT. Band edges are those of the unstrained bulk crystals in HSE06, plus any spin–orbit shift from r²SCAN in VASP, lined up by the atoms' potentials in each slab's middle, and followed to the interface along any field there.", "check_against_measurements": {"summary": "The barriers were compared with published measurements on 249 pairs, whatever face was measured and with a pair's two barriers related by its measured gap, and were 0.45 eV off for electrons and 0.53 for holes (root mean square), with the largest misses on wide gaps. Their differences between two substrates under one metal beat predicting none, though for electrons only narrowly without the gaps of over 5 eV, but those between two metals on one substrate didn't: they were 0.44 eV off against 0.38, though 70% of those measured at 0.2 eV or more had the right sign. The works were compared with those of 62 pairs, mostly from liquid drops on ceramics or glass and then raised by 28% (the median by which the solid metals' calculated surface energies exceed their liquids' measured surface tensions), and were 0.76 J/m² too high on average, most of all on nitrides, SiC and diamond, and their differences were worse than predicting none (1.04 against 0.54 J/m²). The dipole is unchecked. Where two metals' barriers were calculated to differ by 0.65 eV or more, the measured difference was typically a third of that, so a ranking of metals is the calculation's, and may not hold in real contacts. The 25 electron barriers that were calculated at 0.6 eV or less, with 1.5 eV or more for holes, were 0.5 eV too low on average. About a fifth of the library was added after this comparison: most of its magnets, ordered alloys and semimetals, every crystal of over 24 atoms, and those with Pr, Nd or a noble gas. Eleven electron barriers with those metals, seven of them Cr's, were then 0.77 eV off, or 0.43 without Cr on BN, which was 2.2 eV too low. Three more were stopped unfinished.", "properties": {"electron barrier": {"bar": "missed, with an error in a change of substrate of 0.63 eV, against a bar of 0.40 and 1.31 for predicting no change", "least_change_taken_as_resolved": "0.65 eV"}, "hole barrier": {"bar": "missed, with an error in a change of substrate of 0.80 eV, against a bar of 0.40 and 1.71 for predicting no change", "least_change_taken_as_resolved": "0.8 eV"}}, "failed": {"a barrier's change between two metals on one substrate": "an error of 0.44 eV, against a bar of 0.40 and 0.38 for predicting no change", "work of separation": "an error in a change of 1.04 J/m², against a bar of 0.45 and 0.54 for predicting no change"}}, "known_limit": "Against measurements of liquid metals on crystals with a gap, this method's works of separation did worse than predicting no change. They are those of ideal, clean faces, and can be many times the measured ones, above all on diamond, SiC and nitrides.", "warnings": ["Nothing tests how far the two crystals would react in time, or whether this interface could be grown. Other faces, endings or oxygen contents can give very different values."], "caution": "Some of these results are doubtful; see the notes after them.", "substrate": {"formula": "K3As", "space_group": "P6_3/mmc", "lattice_lengths_A": [5.755, 5.755, 10.17], "face": "(10-10)", "cells_in_the_ending": 1, "outer_planes_before_relaxing": "K, K₂As at 1.7 Å (the cut goes through a plane of K₂, and leaves it partly filled, with K)", "on_the_relaxed_bare_face": "each element's outermost atom lies at a depth of 0.0 Å for K and 1.8 Å for As", "hse06_gap_eV": 0.73, "r2scan_rvv10_gap_without_spin_orbit_coupling_eV": 0.5, "spin_orbit_coupling_included": true, "bare_ionisation_energy_eV": 2.47, "bare_electron_affinity_eV": 1.74}, "film": {"formula": "Ca", "space_group": "Fm-3m", "lattice_lengths_A": [5.555, 5.555, 5.555], "face": "(111)", "cells_in_the_ending": 1, "outer_planes_before_relaxing": "Ca, Ca at 3.2 Å", "note": "The lattice lengths are the unstrained crystal's, and the bare levels the strained film's.", "bare_work_function_eV": 3.18}, "fit": "9 cells of Ca(111) on 2 of K₃As(10-10), with [1-10] along [1-210], in 117.1 Å² and 116 atoms; the film is strained by −0.3% and −2.3% in the plane and +0.3% along its normal", "values": {"electron_barrier_eV": 0.1, "hole_barrier_eV": 0.63, "work_of_separation_J_per_m2": 0.44, "shortest_distance_across_A": 2.83, "interface_dipole_eV": 1.34}, "standard_errors": {}, "definitions": {"electron_barrier_eV": "The substrate's conduction edge less the Fermi level.", "hole_barrier_eV": "The Fermi level less the substrate's valence edge.", "work_of_separation_J_per_m2": "The energy to part the interface into two relaxed slabs, with the film still strained.", "shortest_distance_across_A": "The shortest distance between an atom of the substrate and one of the film.", "interface_dipole_eV": "How far joining raises the film's levels against the substrate's, from where a common vacuum level puts them."}, "search": ["the learned potential PET-MAD, with D3's dispersion, relaxed 32 placings, and has a work of separation of 0.41 J/m² for this one", "K₃As ends, before relaxing and in one cell of its face, in K, K₂As at 1.7 Å (the cut goes through a plane of K₂, and leaves it partly filled, with K)"], "other_endings": [], "bonding": "shortest distance across 2.83 Å (Ca–As, the film's atom first); contacts within 1.17 times their covalent radii and 0.7 Å of both atoms' shortest: Ca–As 1.7 per nm² at 2.83 Å, Ca–K 5.1 per nm² at 3.71–4.42 Å", "structure": {"cell_A": [[-11.51, 0.0, 0.0], [-5.755, -10.17, 0.0], [0.0, 0.0, 50.4]], "symbols": "K K K As K K As K K K K As K K As K K K K As K K As K K K K As K K As K K K K As K K As K K K K As K K As K K K K As K K As K K K K As K K As K K K K As K K As K K K K As K K As K Ca Ca Ca Ca Ca Ca Ca Ca Ca Ca Ca Ca Ca Ca Ca Ca Ca Ca Ca Ca Ca Ca Ca Ca Ca Ca Ca Ca Ca Ca Ca Ca Ca Ca Ca Ca", "substrate_atoms": 80, "positions_from_the_learned_potential_A": [[-8.63, -2.54, 6.58], [-5.76, -5.85, 8.18], [-5.76, -9.41, 8.18], [-5.76, -2.54, 8.4], [-8.64, -4.26, 9.96], [-8.64, -0.83, 9.97], [-8.64, -7.63, 9.8], [-11.51, -2.55, 11.67], [-11.51, -7.63, 11.52], [-8.63, -5.92, 13.25], [-8.63, -9.34, 13.25], [-8.63, -2.54, 13.25], [-11.51, -4.25, 14.91], [-11.51, -0.83, 14.91], [-11.51, -7.63, 14.91], [-8.63, -2.54, 16.57], [-8.63, -7.63, 16.57], [-5.75, -5.92, 18.23], [-5.75, -9.34, 18.23], [-5.75, -2.54, 18.23], [-8.63, -4.25, 19.9], [-8.63, -0.83, 19.9], [-8.63, -7.63, 19.9], [-11.51, -2.54, 21.56], [-11.51, -7.63, 21.56], [-8.63, -5.92, 23.22], [-8.63, -9.34, 23.22], [-8.63, -2.54, 23.22], [-11.51, -4.25, 24.88], [-11.51, -0.83, 24.88], [-11.51, -7.63, 24.88], [-8.6, -2.4, 26.74], [-8.72, -7.76, 26.47], [-5.75, -5.93, 27.9], [-5.81, -9.31, 28.04], [-5.64, -2.71, 28.22], [-9.03, -4.35, 29.95], [-9.88, -0.71, 30.52], [-8.58, -7.69, 29.69], [-5.99, -2.34, 31.33], [-2.88, -2.54, 6.58], [-11.52, -5.85, 8.18], [-11.52, -9.41, 8.18], [-11.52, -2.54, 8.4], [-2.89, -4.26, 9.96], [-2.88, -0.83, 9.97], [-14.4, -7.63, 9.8], [-5.76, -2.55, 11.67], [-5.76, -7.63, 11.52], [-14.39, -5.92, 13.25], [-14.39, -9.34, 13.25], [-2.88, -2.54, 13.25], [-5.75, -4.25, 14.91], [-5.75, -0.83, 14.91], [-5.75, -7.63, 14.91], [-2.88, -2.54, 16.57], [-14.39, -7.63, 16.57], [-11.51, -5.92, 18.23], [-11.51, -9.34, 18.23], [-11.51, -2.54, 18.23], [-2.88, -4.25, 19.9], [-2.88, -0.83, 19.9], [-14.39, -7.63, 19.9], [-5.75, -2.54, 21.56], [-5.75, -7.63, 21.56], [-14.39, -5.92, 23.22], [-14.39, -9.34, 23.22], [-2.88, -2.54, 23.22], [-5.75, -4.25, 24.88], [-5.75, -0.83, 24.88], [-5.75, -7.63, 24.88], [-2.86, -2.6, 26.57], [-14.33, -7.78, 26.47], [-11.53, -6.15, 28.24], [-11.68, -9.56, 28.78], [-11.55, -2.57, 28.24], [-2.54, -4.37, 29.97], [-2.6, -0.85, 29.94], [-14.48, -7.76, 29.71], [-5.74, -6.65, 31.09], [-9.38, -1.14, 43.82], [-11.29, -9.09, 40.69], [-7.51, -0.09, 37.62], [-5.51, -0.54, 34.53], [-1.7, -1.14, 43.82], [-15.13, -9.09, 40.69], [-11.3, -0.12, 37.57], [-9.29, -1.2, 34.46], [-5.54, -1.14, 43.82], [-7.46, -9.09, 40.69], [-3.54, -0.11, 37.59], [-1.74, -1.15, 34.25], [-13.21, -7.92, 43.82], [-9.38, -5.7, 40.69], [-11.26, -7.02, 36.93], [-9.24, -7.86, 32.42], [-5.54, -7.92, 43.82], [-13.21, -5.7, 40.69], [-15.09, -6.85, 37.49], [-13.51, -7.84, 32.38], [-9.38, -7.92, 43.82], [-5.54, -5.7, 40.69], [-7.47, -6.87, 37.53], [-5.53, -8.07, 34.56], [-11.29, -4.53, 43.82], [-7.46, -2.31, 40.69], [-9.44, -3.53, 37.5], [-7.54, -4.65, 34.44], [-3.62, -4.53, 43.82], [-11.29, -2.31, 40.69], [-13.18, -3.5, 37.43], [-11.35, -4.57, 33.99], [-7.46, -4.53, 43.82], [-3.62, -2.31, 40.69], [-5.56, -3.41, 37.46], [-3.7, -4.51, 34.34]], "relaxed_positions_A": [[-8.63, -2.54, 6.58], [-5.76, -5.85, 8.18], [-5.76, -9.41, 8.18], [-5.76, -2.54, 8.4], [-8.64, -4.26, 9.96], [-8.64, -0.83, 9.97], [-8.64, -7.63, 9.8], [-11.51, -2.55, 11.67], [-11.51, -7.63, 11.52], [-8.63, -5.92, 13.25], [-8.63, -9.34, 13.25], [-8.63, -2.54, 13.25], [-11.51, -4.25, 14.91], [-11.51, -0.83, 14.91], [-11.51, -7.63, 14.91], [-8.63, -2.54, 16.57], [-8.63, -7.63, 16.57], [-5.75, -5.92, 18.23], [-5.75, -9.34, 18.23], [-5.75, -2.54, 18.23], [-8.63, -4.25, 19.9], [-8.63, -0.83, 19.9], [-8.63, -7.63, 19.9], [-11.51, -2.54, 21.56], [-11.51, -7.63, 21.56], [-8.63, -5.92, 23.22], [-8.63, -9.34, 23.22], [-8.63, -2.54, 23.22], [-11.51, -4.25, 24.88], [-11.51, -0.83, 24.88], [-11.51, -7.63, 24.88], [-8.59, -2.41, 26.72], [-8.71, -7.78, 26.47], [-5.78, -5.92, 27.9], [-5.79, -9.31, 28.04], [-5.63, -2.7, 28.2], [-9.04, -4.34, 29.97], [-9.9, -0.71, 30.56], [-8.59, -7.69, 29.71], [-6.01, -2.32, 31.29], [-2.88, -2.54, 6.58], [-11.52, -5.85, 8.18], [-11.52, -9.41, 8.18], [-11.52, -2.54, 8.4], [-2.89, -4.26, 9.96], [-2.88, -0.83, 9.97], [-14.4, -7.63, 9.8], [-5.76, -2.55, 11.67], [-5.76, -7.63, 11.52], [-14.39, -5.92, 13.25], [-14.39, -9.34, 13.25], [-2.88, -2.54, 13.25], [-5.75, -4.25, 14.91], [-5.75, -0.83, 14.91], [-5.75, -7.63, 14.91], [-2.88, -2.54, 16.57], [-14.39, -7.63, 16.57], [-11.51, -5.92, 18.23], [-11.51, -9.34, 18.23], [-11.51, -2.54, 18.23], [-2.88, -4.25, 19.9], [-2.88, -0.83, 19.9], [-14.39, -7.63, 19.9], [-5.75, -2.54, 21.56], [-5.75, -7.63, 21.56], [-14.39, -5.92, 23.22], [-14.39, -9.34, 23.22], [-2.88, -2.54, 23.22], [-5.75, -4.25, 24.88], [-5.75, -0.83, 24.88], [-5.75, -7.63, 24.88], [-2.86, -2.6, 26.55], [-14.33, -7.75, 26.49], [-11.5, -6.14, 28.25], [-11.67, -9.55, 28.78], [-11.54, -2.59, 28.22], [-2.54, -4.38, 29.98], [-2.59, -0.86, 29.94], [-14.47, -7.76, 29.76], [-5.75, -6.69, 31.09], [-9.39, -1.16, 43.85], [-11.31, -9.11, 40.72], [-7.49, -0.09, 37.65], [-5.53, -0.61, 34.55], [-1.71, -1.16, 43.85], [-15.14, -9.11, 40.72], [-11.29, -0.13, 37.61], [-9.31, -1.19, 34.49], [-5.55, -1.16, 43.85], [-7.47, -9.11, 40.72], [-3.54, -0.1, 37.61], [-1.75, -1.14, 34.28], [-13.22, -7.94, 43.85], [-9.39, -5.72, 40.72], [-11.26, -7.03, 36.84], [-9.28, -7.87, 32.45], [-5.55, -7.94, 43.85], [-13.22, -5.72, 40.72], [-15.08, -6.85, 37.48], [-13.5, -7.86, 32.42], [-9.39, -7.94, 43.85], [-5.55, -5.72, 40.72], [-7.47, -6.87, 37.54], [-5.55, -8.05, 34.57], [-11.31, -4.55, 43.85], [-7.47, -2.33, 40.72], [-9.43, -3.53, 37.53], [-7.54, -4.63, 34.44], [-3.63, -4.55, 43.85], [-11.31, -2.33, 40.72], [-13.17, -3.5, 37.44], [-11.35, -4.52, 33.97], [-7.47, -4.55, 43.85], [-3.63, -2.33, 40.72], [-5.55, -3.42, 37.47], [-3.7, -4.51, 34.34]], "largest_force_eV_per_A": 0.034}, "notes_on_the_results": {"warnings": ["K₃As's bare levels, and so the dipole, are those of its partly filled plane, and may be far from a real surface's. So may the line-up, where the crystals hardly bond.", "The joined cell has rearranged, moving an atom of K in K₃As by 4.9 Å and an atom of Ca in Ca by 1.9 Å, and another search could end elsewhere."]}, "run_times": ["structure search with the learned potential PET-MAD and D3 (116 atoms): 178 s on 16 vCPUs (AMD EPYC).", "r²SCAN+rVV10 potentials and edges of a bulk crystal in our DFT code (8 atoms): 5 s on 16 vCPUs (AMD EPYC).", "HSE06 band edges of a bulk crystal in our DFT code (8 atoms): 9 s on 16 vCPUs (AMD EPYC).", "r²SCAN+rVV10 relaxation of a slab in our DFT code, 2 runs (36 to 116 atoms): 87 to 2,024 s each on 16 vCPUs (Intel Xeon).", "r²SCAN+rVV10 single point of a slab in our DFT code (116 atoms): 782 s on 60 vCPUs (Intel Xeon).", "r²SCAN+rVV10 relaxation of a slab in our DFT code (80 atoms): 175 s on 16 vCPUs (Intel Xeon).", "r²SCAN+rVV10 single point of a slab in our DFT code (80 atoms): 207 s on 16 vCPUs (Intel Xeon).", "r²SCAN+rVV10 single point of a slab in our DFT code (36 atoms): 262 s on 16 vCPUs (Intel Xeon)."]}